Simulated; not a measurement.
{"material": "P4/mmm MnPd(110) on P2₁/m ZrS₃(001)", "family": "metals on semiconductors and insulators", "design": {"substrate": "ZrS3", "film": "MnPd", "fit": 1}, "method": "One abrupt interface between two stoichiometric slabs in vacuum, at 0 K, with the film strained to the substrate. Indices are on the axes of each space group's standard setting. Each crystal was relaxed beforehand in r²SCAN+rVV10 in VASP. The learned potential PET-MAD ranked its faces and endings, and with D3 chose the arrangement, and but for magnetic metals and some other magnets set the film's thinning and inner displacements and each slab's far face, which DFT holds as they are. r²SCAN+rVV10 in our DFT code (PAW, 480 eV, dipole correction) relaxed up to 6 Å on each side of the interface, and the same atoms of each slab alone, for up to three pairs of endings. The values are those of the pair with the highest work of separation less the cost of its two cuts, which is the potential's less what the bare slabs gain in DFT. Band edges are those of the unstrained bulk crystals in HSE06, plus any spin–orbit shift from r²SCAN in VASP, lined up by the atoms' potentials in each slab's middle, and followed to the interface along any field there.", "check_against_measurements": {"summary": "The barriers were compared with published measurements on 249 pairs, whatever face was measured and with a pair's two barriers related by its measured gap, and were 0.45 eV off for electrons and 0.53 for holes (root mean square), with the largest misses on wide gaps. Their differences between two substrates under one metal beat predicting none, though for electrons only narrowly without the gaps of over 5 eV, but those between two metals on one substrate didn't: they were 0.44 eV off against 0.38, though 70% of those measured at 0.2 eV or more had the right sign. The works were compared with those of 62 pairs, mostly from liquid drops on ceramics or glass and then raised by 28% (the median by which the solid metals' calculated surface energies exceed their liquids' measured surface tensions), and were 0.76 J/m² too high on average, most of all on nitrides, SiC and diamond, and their differences were worse than predicting none (1.04 against 0.54 J/m²). The dipole is unchecked. Where two metals' barriers were calculated to differ by 0.65 eV or more, the measured difference was typically a third of that, so a ranking of metals is the calculation's, and may not hold in real contacts. The 25 electron barriers that were calculated at 0.6 eV or less, with 1.5 eV or more for holes, were 0.5 eV too low on average. About a fifth of the library was added after this comparison: most of its magnets, ordered alloys and semimetals, every crystal of over 24 atoms, and those with Pr, Nd or a noble gas. Eleven electron barriers with those metals, seven of them Cr's, were then 0.77 eV off, or 0.43 without Cr on BN, which was 2.2 eV too low. Three more were stopped unfinished.", "properties": {"electron barrier": {"bar": "missed, with an error in a change of substrate of 0.63 eV, against a bar of 0.40 and 1.31 for predicting no change", "least_change_taken_as_resolved": "0.65 eV"}, "hole barrier": {"bar": "missed, with an error in a change of substrate of 0.80 eV, against a bar of 0.40 and 1.71 for predicting no change", "least_change_taken_as_resolved": "0.8 eV"}}, "failed": {"a barrier's change between two metals on one substrate": "an error of 0.44 eV, against a bar of 0.40 and 0.38 for predicting no change", "work of separation": "an error in a change of 1.04 J/m², against a bar of 0.45 and 0.54 for predicting no change"}}, "known_limit": "Against measurements of liquid metals on crystals with a gap, this method's works of separation did worse than predicting no change. They are those of ideal, clean faces, and can be many times the measured ones, above all on diamond, SiC and nitrides.", "warnings": ["r²SCAN often makes a magnetic metal's moments too large, as it may MnPd's.", "Nothing tests how far the two crystals would react in time, or whether this interface could be grown. Other faces, endings or oxygen contents can give very different values."], "caution": "Some of these results are doubtful; see the notes after them.", "substrate": {"formula": "ZrS3", "space_group": "P2_1/m", "lattice_lengths_A": [5.143, 3.637, 9.022], "face": "(001)", "cells_in_the_ending": 1, "outer_planes_before_relaxing": "S₂, Zr at 1.6 Å, S at 2.5 Å", "on_the_relaxed_bare_face": "each element's outermost atom lies at a depth of 0.0 Å for S and 1.6 Å for Zr", "hse06_gap_eV": 1.97, "r2scan_rvv10_gap_without_spin_orbit_coupling_eV": 1.43, "spin_orbit_coupling_included": true, "bare_ionisation_energy_eV": 6.6, "bare_electron_affinity_eV": 4.64}, "film": {"formula": "MnPd", "space_group": "P4/mmm", "lattice_lengths_A": [2.842, 2.842, 3.6], "face": "(110)", "cells_in_the_ending": 1, "outer_planes_before_relaxing": "MnPd, MnPd at 2.0 Å", "on_the_relaxed_bare_face": "each element's outermost atom lies at a depth of 0.0 Å for Mn and 0.1 Å for Pd", "note": "The lattice lengths are the unstrained crystal's, and the bare levels the strained film's.", "bare_work_function_eV": 4.29}, "fit": "4 cells of MnPd(110) on 3 of ZrS₃(001), with [001] along [010], in 56.1 Å² and 120 atoms; the film is strained by +1.0% and −4.0% in the plane and +1.6% along its normal", "values": {"electron_barrier_eV": 0.19, "hole_barrier_eV": 1.78, "work_of_separation_J_per_m2": 1.46, "shortest_distance_across_A": 2.43, "interface_dipole_eV": -0.53}, "standard_errors": {"electron_barrier_eV": 0.2, "hole_barrier_eV": 0.2, "interface_dipole_eV": 0.2}, "definitions": {"electron_barrier_eV": "The substrate's conduction edge less the Fermi level.", "hole_barrier_eV": "The Fermi level less the substrate's valence edge.", "work_of_separation_J_per_m2": "The energy to part the interface into two relaxed slabs, with the film still strained.", "shortest_distance_across_A": "The shortest distance between an atom of the substrate and one of the film.", "interface_dipole_eV": "How far joining raises the film's levels against the substrate's, from where a common vacuum level puts them.", "standard_errors": "Rough allowances for tied endings, a field in a slab, charge in r²SCAN's bands or a semimetal's gap on the k-mesh. They aren't statistical, and leave out the method's own error."}, "search": ["the learned potential PET-MAD, with D3's dispersion, relaxed 32 placings, and has a work of separation of 2.20 J/m² for this one", "ZrS₃ ends, before relaxing and in one cell of its face, in S₂, Zr at 1.6 Å, S at 2.5 Å", "MnPd ends, before relaxing and in one cell of its face, in MnPd, MnPd at 2.0 Å", "MnPd's (110) is (100) on the fcc-like axes that are often used for it", "the potential has no spin, and was given V in place of Mn", "in the search, magnetic MnPd kept its bulk's structure throughout"], "other_endings": [], "bonding": "shortest distance across 2.43 Å (Mn–S, the film's atom first); contacts within 1.17 times their covalent radii and 0.7 Å of both atoms' shortest: Mn–S 10.7 per nm² at 2.43–2.77 Å, Pd–S 7.1 per nm² at 2.77–2.78 Å", "magnetism": ["bulk MnPd is antiferromagnetic, with 4.1 µB on Mn, which came lowest from 6 collinear starts in VASP's r²SCAN before it was relaxed, by 89 meV for each magnetic atom; longer and non-collinear orders weren't tried, and the real crystal's may differ", "in our DFT code's spheres, which differ from VASP's, its magnetic atoms nearest the interface have 4.0 µB on Mn, against 4.3 µB on Mn at the bare face; inside the slab they have 4.0 µB on Mn", "MnPd's cells are counted as magnetic ones, and its slab's moments needn't cancel", "with spins started as in the bulk, the joined cell has −0.3 µB, and its parts 0.1"], "moments_of_the_structures_atoms_bohr_magnetons": [-0.0, -0.0, 0.0, -0.0, -0.0, 0.0, 0.0, 0.0, 0.0, -0.0, 0.0, 0.0, -0.0, 0.0, 0.0, -0.0, -0.0, 0.0, 0.0, 0.0, 0.0, 0.03, 0.01, 0.04, -0.0, 0.0, 0.0, -0.0, -0.0, 0.0, -0.0, -0.0, -0.0, -0.0, -0.0, 0.0, -0.0, 0.0, -0.0, 0.0, 0.0, -0.0, 0.0, 0.0, 0.0, 0.0, 0.04, 0.01, -0.0, -0.0, 0.0, -0.0, -0.0, 0.0, 0.0, -0.0, 0.0, -0.0, 0.0, 0.0, 0.0, 0.0, -0.0, 0.0, 0.0, 0.0, 0.01, 0.0, 0.0, 0.03, 0.02, 0.02, -0.12, -4.28, 4.06, 0.01, -0.04, -4.05, 4.05, 0.05, -0.01, -4.01, 4.05, 0.14, -0.12, -4.28, 4.06, 0.01, -0.04, -4.05, 4.05, 0.04, -0.01, -4.03, 4.02, 0.09, -0.12, -4.28, 4.06, 0.01, -0.04, -4.05, 4.05, 0.05, -0.01, -4.01, 4.02, 0.14, -0.12, -4.28, 4.06, 0.01, -0.04, -4.05, 4.05, 0.04, -0.01, -4.04, 4.05, 0.09], "structure": {"cell_A": [[3.637, 0.0, 0.0], [0.0, 15.429, 0.0], [0.0, 0.0, 50.4]], "symbols": "S S Zr S S Zr S S S S Zr S S Zr S S S S Zr S S Zr S S S S Zr S S Zr S S S S Zr S S Zr S S S S Zr S S Zr S S S S Zr S S Zr S S S S Zr S S Zr S S S S Zr S S Zr S S Pd Mn Mn Pd Pd Mn Mn Pd Pd Mn Mn Pd Pd Mn Mn Pd Pd Mn Mn Pd Pd Mn Mn Pd Pd Mn Mn Pd Pd Mn Mn Pd Pd Mn Mn Pd Pd Mn Mn Pd Pd Mn Mn Pd Pd Mn Mn Pd", "substrate_atoms": 72, "positions_from_the_learned_potential_A": [[0.91, 5.06, 7.22], [0.9, 1.98, 7.22], [2.73, 0.95, 8.79], [2.73, 3.52, 9.7], [0.91, 0.94, 10.65], [0.91, 3.52, 11.57], [2.73, 2.47, 13.13], [2.73, 4.54, 13.15], [0.91, 1.09, 16.17], [0.91, 3.15, 16.19], [2.73, 2.11, 17.75], [2.73, 4.68, 18.64], [0.91, 2.11, 19.62], [0.91, 4.68, 20.51], [2.73, 3.64, 22.07], [2.73, 0.56, 22.09], [0.91, 2.25, 25.11], [0.91, 4.31, 25.13], [2.73, 3.27, 26.69], [2.73, 0.72, 27.71], [0.91, 3.26, 28.57], [0.91, 0.73, 29.58], [2.73, 4.74, 30.83], [2.72, 2.04, 31.31], [0.91, 10.2, 7.22], [0.9, 7.12, 7.22], [2.73, 6.09, 8.79], [2.73, 8.66, 9.7], [0.91, 6.08, 10.65], [0.91, 8.66, 11.57], [2.73, 7.62, 13.13], [2.73, 9.68, 13.15], [0.91, 6.23, 16.17], [0.91, 8.29, 16.19], [2.73, 7.25, 17.75], [2.73, 9.82, 18.64], [0.91, 7.25, 19.62], [0.91, 9.82, 20.51], [2.73, 8.78, 22.07], [2.73, 5.7, 22.09], [0.91, 7.39, 25.11], [0.91, 9.46, 25.13], [2.73, 8.42, 26.69], [2.73, 5.85, 27.51], [0.91, 8.43, 28.57], [0.91, 5.85, 29.32], [2.72, 9.65, 31.31], [2.73, 6.95, 30.84], [0.91, 15.34, 7.22], [0.9, 12.26, 7.22], [2.73, 11.23, 8.79], [2.73, 13.8, 9.7], [0.91, 11.23, 10.65], [0.91, 13.8, 11.57], [2.73, 12.76, 13.13], [2.73, 14.82, 13.15], [0.91, 11.37, 16.17], [0.91, 13.43, 16.19], [2.73, 12.39, 17.75], [2.73, 14.97, 18.64], [0.91, 12.39, 19.62], [0.91, 14.97, 20.51], [2.73, 13.93, 22.07], [2.73, 10.85, 22.09], [0.91, 12.54, 25.11], [0.91, 14.6, 25.13], [2.73, 13.56, 26.69], [2.73, 10.97, 27.71], [0.91, 13.56, 28.53], [0.91, 10.97, 29.58], [2.73, 14.77, 30.83], [2.74, 12.36, 30.83], [0.9, 3.92, 43.18], [2.72, 2.0, 43.18], [2.72, 3.92, 41.14], [0.9, 2.0, 41.14], [0.9, 3.92, 39.1], [2.72, 2.0, 39.1], [2.72, 3.92, 37.06], [0.9, 2.0, 37.06], [0.9, 3.92, 35.02], [2.72, 2.0, 35.02], [2.72, 3.92, 32.97], [0.9, 2.0, 32.97], [0.9, 0.07, 43.18], [2.72, 13.57, 43.18], [2.72, 0.07, 41.14], [0.9, 13.57, 41.14], [0.9, 0.07, 39.1], [2.72, 13.57, 39.1], [2.72, 0.07, 37.06], [0.9, 13.57, 37.06], [0.9, 0.07, 35.02], [2.72, 13.57, 35.02], [2.72, 0.07, 32.97], [0.9, 13.57, 32.97], [0.9, 11.64, 43.18], [2.72, 9.71, 43.18], [2.72, 11.64, 41.14], [0.9, 9.71, 41.14], [0.9, 11.64, 39.1], [2.72, 9.71, 39.1], [2.72, 11.64, 37.06], [0.9, 9.71, 37.06], [0.9, 11.64, 35.02], [2.72, 9.71, 35.02], [2.72, 11.64, 32.97], [0.9, 9.71, 32.97], [0.9, 7.78, 43.18], [2.72, 5.85, 43.18], [2.72, 7.78, 41.14], [0.9, 5.85, 41.14], [0.9, 7.78, 39.1], [2.72, 5.85, 39.1], [2.72, 7.78, 37.06], [0.9, 5.85, 37.06], [0.9, 7.78, 35.02], [2.72, 5.85, 35.02], [2.72, 7.78, 32.97], [0.9, 5.85, 32.97]], "relaxed_positions_A": [[0.91, 5.06, 7.22], [0.9, 1.98, 7.22], [2.73, 0.95, 8.79], [2.73, 3.52, 9.7], [0.91, 0.94, 10.65], [0.91, 3.52, 11.57], [2.73, 2.47, 13.13], [2.73, 4.54, 13.15], [0.91, 1.09, 16.17], [0.91, 3.15, 16.19], [2.73, 2.11, 17.75], [2.73, 4.68, 18.64], [0.91, 2.11, 19.62], [0.91, 4.68, 20.51], [2.73, 3.64, 22.07], [2.73, 0.56, 22.09], [0.91, 2.25, 25.11], [0.91, 4.31, 25.13], [2.73, 3.27, 26.69], [2.73, 0.7, 27.67], [0.91, 3.25, 28.56], [0.91, 0.67, 29.57], [2.73, 4.76, 30.91], [2.73, 1.9, 31.14], [0.91, 10.2, 7.22], [0.9, 7.12, 7.22], [2.73, 6.09, 8.79], [2.73, 8.66, 9.7], [0.91, 6.08, 10.65], [0.91, 8.66, 11.57], [2.73, 7.62, 13.13], [2.73, 9.68, 13.15], [0.91, 6.23, 16.17], [0.91, 8.29, 16.19], [2.73, 7.25, 17.75], [2.73, 9.82, 18.64], [0.91, 7.25, 19.62], [0.91, 9.82, 20.51], [2.73, 8.78, 22.07], [2.73, 5.7, 22.09], [0.91, 7.39, 25.11], [0.91, 9.46, 25.13], [2.73, 8.42, 26.69], [2.73, 5.85, 27.53], [0.91, 8.44, 28.56], [0.91, 5.85, 29.36], [2.73, 9.79, 31.14], [2.73, 6.93, 30.91], [0.91, 15.34, 7.22], [0.9, 12.26, 7.22], [2.73, 11.23, 8.79], [2.73, 13.8, 9.7], [0.91, 11.23, 10.65], [0.91, 13.8, 11.57], [2.73, 12.76, 13.13], [2.73, 14.82, 13.15], [0.91, 11.37, 16.17], [0.91, 13.43, 16.19], [2.73, 12.39, 17.75], [2.73, 14.97, 18.64], [0.91, 12.39, 19.62], [0.91, 14.97, 20.51], [2.73, 13.93, 22.07], [2.73, 10.85, 22.09], [0.91, 12.54, 25.11], [0.91, 14.6, 25.13], [2.73, 13.56, 26.69], [2.73, 10.99, 27.68], [0.91, 13.56, 28.53], [0.91, 11.03, 29.57], [2.73, 14.66, 30.91], [2.73, 12.46, 30.9], [0.9, 3.92, 43.45], [2.72, 1.99, 43.45], [2.72, 3.92, 41.41], [0.9, 1.99, 41.41], [0.9, 3.92, 39.37], [2.72, 1.99, 39.37], [2.72, 3.92, 37.32], [0.9, 2.0, 37.33], [0.9, 3.9, 35.29], [2.72, 1.99, 35.24], [2.72, 3.9, 33.21], [0.9, 1.98, 33.23], [0.9, 0.06, 43.45], [2.72, 13.56, 43.45], [2.72, 0.06, 41.41], [0.9, 13.56, 41.41], [0.9, 0.06, 39.37], [2.72, 13.56, 39.37], [2.72, 0.07, 37.32], [0.9, 13.56, 37.34], [0.9, 0.08, 35.3], [2.72, 13.56, 35.29], [2.72, 0.06, 33.19], [0.9, 13.56, 33.39], [0.9, 11.63, 43.45], [2.72, 9.71, 43.45], [2.72, 11.63, 41.41], [0.9, 9.71, 41.41], [0.9, 11.63, 39.37], [2.72, 9.71, 39.37], [2.72, 11.63, 37.32], [0.9, 9.7, 37.33], [0.9, 11.62, 35.3], [2.72, 9.71, 35.24], [2.72, 11.64, 33.19], [0.9, 9.72, 33.23], [0.9, 7.78, 43.45], [2.72, 5.85, 43.45], [2.72, 7.78, 41.41], [0.9, 5.85, 41.41], [0.9, 7.78, 39.37], [2.72, 5.85, 39.37], [2.72, 7.78, 37.32], [0.9, 5.85, 37.33], [0.9, 7.79, 35.29], [2.72, 5.85, 35.28], [2.72, 7.8, 33.21], [0.9, 5.85, 33.36]], "largest_force_eV_per_A": 0.041}, "notes_on_the_results": {"warnings": ["The Fermi level has reached r²SCAN's own conduction band, whose carriers hold it back, so the barriers are less sure. The edges are read just behind the relaxed atoms.", "The crystals have begun to react or mix, and the values include that. These atoms have lost at least half of their shortest bonds to their own crystal, and are bonded to the other: 2 S of ZrS₃ (from S to Mn)."]}, "run_times": ["structure search with the learned potential PET-MAD and D3 (120 atoms): 228 s on 16 vCPUs (AMD EPYC).", "r²SCAN+rVV10 potentials and edges of a bulk crystal in our DFT code (8 atoms): 8 s on 16 vCPUs (AMD EPYC).", "HSE06 band edges of a bulk crystal in our DFT code (8 atoms): 9 s on 16 vCPUs (AMD EPYC).", "r²SCAN+rVV10 relaxation of a slab in our DFT code, 3 runs (48 to 120 atoms): 72 to 2,989 s each on 16 vCPUs (AMD EPYC, Intel Xeon).", "r²SCAN+rVV10 single point of a slab in our DFT code (120 atoms): 347 s on 60 vCPUs (Intel Xeon).", "r²SCAN+rVV10 single point of a slab in our DFT code, 2 runs (48 to 72 atoms): 86 to 138 s each on 16 vCPUs (Intel Xeon)."]}